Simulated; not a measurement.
{"material": "Fm-3m Mg₂Ge(111) on R-3m Th₃N₄(0001)", "family": "junctions of semiconductors and insulators", "design": {"substrate": "Th3N4", "film": "Mg2Ge", "fit": 1}, "method": "One abrupt interface between two stoichiometric slabs in vacuum, at 0 K, with the film strained to the substrate. Indices are on the axes of each space group's standard setting. Each crystal was relaxed beforehand in r²SCAN+rVV10 in VASP. The learned potential PET-MAD ranked its faces and endings, and with D3 chose the arrangement, and but for magnetic metals and some other magnets set the film's thinning and inner displacements and each slab's far face, which DFT holds as they are. r²SCAN+rVV10 in our DFT code (PAW, 480 eV, dipole correction) relaxed up to 6 Å on each side of the interface, and the same atoms of each slab alone, for up to three pairs of endings. The values are those of the pair with the highest work of separation less the cost of its two cuts, which is the potential's less what the bare slabs gain in DFT. Band edges are those of the unstrained bulk crystals in HSE06, plus any spin–orbit shift from r²SCAN in VASP, lined up by the atoms' potentials in each slab's middle, and followed to the interface along any field there.", "check_against_measurements": {"summary": "The valence offsets were compared with published measurements on 103 pairs, whatever face was measured, and the conduction offsets on 40, many of them derived from measured gaps. They were 0.91 and 0.93 eV off (root mean square). Half of the valence offsets were within 0.38 eV, but 19 missed by over 1 eV, and the worst by 3.9 eV. Sorted afterwards, those with a face that is said to be made neutral by a partly filled plane, or with a warning of a field, did no better than predicting no change, and those with a gap of over 6 eV were about 1.2 eV off. The work and the dipole are unchecked. About a fifth of the library was added after this comparison: most of its magnets, ordered alloys and semimetals, every crystal of over 24 atoms, and those with Pr, Nd or a noble gas.", "properties": {"valence offset": {"bar": "missed, with a mean error in a change of 0.92 eV, against a bar of 0.35 and 1.76 for predicting no change", "least_change_taken_as_resolved": "0.95 eV"}, "conduction offset": {"bar": "missed, with a mean error in a change of 0.70 eV, against a bar of 0.35 and 1.42 for predicting no change", "least_change_taken_as_resolved": "0.95 eV"}}}, "known_limit": "Our DFT code often warns that a k-mesh, which is shifted off Γ, lacks the crystal's symmetry. For 107 bulk crystals with that warning, the HSE06 gaps were within 0.1 eV of VASP's. Its effect on the slabs is untested.", "warnings": ["Nothing tests how far the two crystals would react in time, or whether this interface could be grown. Other faces, endings or oxygen contents can give very different values."], "substrate": {"formula": "Th3N4", "space_group": "R-3m", "lattice_lengths_A": [3.872, 3.872, 27.299], "face": "(0001)", "cells_in_the_ending": 1, "outer_planes_before_relaxing": "N, Th at 0.6 Å, N at 2.4 Å", "on_the_relaxed_bare_face": "each element's outermost atom lies at a depth of 0.0 Å for N and 0.5 Å for Th", "hse06_gap_eV": 2.23, "r2scan_rvv10_gap_without_spin_orbit_coupling_eV": 1.74, "spin_orbit_coupling_included": true, "bare_ionisation_energy_eV": 4.83, "bare_electron_affinity_eV": 2.59}, "film": {"formula": "Mg2Ge", "space_group": "Fm-3m", "lattice_lengths_A": [6.343, 6.343, 6.343], "face": "(111)", "cells_in_the_ending": 1, "outer_planes_before_relaxing": "Mg, Ge at 0.9 Å, Mg at 1.8 Å", "on_the_relaxed_bare_face": "each element's outermost atom lies at a depth of 0.0 Å for Mg and 0.7 Å for Ge", "note": "The lattice lengths are the unstrained crystal's, and the bare levels the strained film's.", "hse06_gap_eV": 0.42, "r2scan_rvv10_gap_without_spin_orbit_coupling_eV": 0.39, "spin_orbit_coupling_included": true, "bare_ionisation_energy_eV": 3.24, "bare_electron_affinity_eV": 2.82}, "fit": "3 cells of Mg₂Ge(111) on 4 of Th₃N₄(0001), with [11-2] along [1-210], in 51.9 Å² and 119 atoms; the film is strained by −0.3% and −0.3% in the plane and +0.3% along its normal", "values": {"valence_offset_eV": 1.6, "conduction_offset_eV": -0.22, "work_of_separation_J_per_m2": 1.03, "shortest_distance_across_A": 2.13, "interface_dipole_eV": 0.01, "alignment": "straddling (type I), with the lower conduction edge in Mg₂Ge and the higher valence edge in Mg₂Ge"}, "standard_errors": {}, "definitions": {"valence_offset_eV": "The film's valence edge less the substrate's.", "conduction_offset_eV": "The film's conduction edge less the substrate's.", "work_of_separation_J_per_m2": "The energy to part the interface into two relaxed slabs, with the film still strained.", "shortest_distance_across_A": "The shortest distance between an atom of the substrate and one of the film.", "interface_dipole_eV": "How far joining raises the film's levels against the substrate's, from where a common vacuum level puts them."}, "search": ["the learned potential PET-MAD, with D3's dispersion, relaxed 32 placings, and has a work of separation of 1.09 J/m² for this one", "Th₃N₄ ends, before relaxing and in one cell of its face, in N, Th at 0.6 Å, N at 2.4 Å", "Mg₂Ge ends, before relaxing and in one cell of its face, in Mg, Ge at 0.9 Å, Mg at 1.8 Å"], "other_endings": [], "bonding": "shortest distance across 2.13 Å (Mg–N, the film's atom first); contacts within 1.17 times their covalent radii and 0.7 Å of both atoms' shortest: Mg–N 5.8 per nm² at 2.13 Å, Ge–Th 5.8 per nm² at 3.72 Å", "structure": {"cell_A": [[7.744, 0.0, 0.0], [-3.872, 6.707, 0.0], [0.0, 0.0, 56.0]], "symbols": "N Th N Th N Th N N Th N Th N Th N N Th N Th N Th N N Th N Th N Th N N Th N Th N Th N N Th N Th N Th N N Th N Th N Th N N Th N Th N Th N Mg Ge Mg Mg Ge Mg Mg Ge Mg Mg Ge Mg Mg Ge Mg Mg Ge Mg Mg Ge Mg Mg Ge Mg Mg Ge Mg Mg Ge Mg Mg Ge Mg Mg Ge Mg Mg Ge Mg Mg Ge Mg Mg Ge Mg Mg Ge Mg Mg Ge Mg Mg Ge Mg Mg Ge Mg Mg Ge Mg Mg Ge Mg", "substrate_atoms": 56, "positions_from_the_learned_potential_A": [[1.92, 1.1, 6.91], [-0.02, 2.22, 7.48], [1.94, 3.35, 9.3], [1.92, 1.11, 10.51], [0.0, 2.24, 11.69], [1.94, 3.35, 13.54], [1.94, 1.12, 14.11], [1.94, 3.35, 15.99], [1.94, 1.12, 16.56], [-0.0, 2.24, 18.41], [3.85, 6.7, 19.73], [2.26, 1.16, 20.81], [-0.2, 2.3, 22.59], [0.0, 0.0, 22.15], [-0.02, 4.46, 6.91], [-1.95, 5.57, 7.48], [0.01, 6.7, 9.3], [-0.01, 4.46, 10.51], [-1.94, 5.59, 11.69], [-0.0, 6.71, 13.54], [0.0, 4.47, 14.11], [-0.0, 6.71, 15.99], [-0.0, 4.47, 16.56], [-1.94, 5.59, 18.41], [5.74, 3.35, 19.52], [-0.01, 4.48, 21.08], [-1.78, 5.73, 22.58], [5.68, 3.56, 23.32], [5.79, 1.1, 6.91], [3.86, 2.22, 7.48], [-1.93, 3.35, 9.3], [5.79, 1.11, 10.51], [3.87, 2.24, 11.69], [5.81, 3.35, 13.54], [5.81, 1.12, 14.11], [5.81, 3.35, 15.99], [5.81, 1.12, 16.56], [3.87, 2.24, 18.41], [3.9, 0.05, 19.52], [5.63, 1.37, 20.79], [3.87, 2.24, 22.53], [0.24, 6.71, 23.33], [3.86, 4.46, 6.91], [1.92, 5.57, 7.48], [-3.87, 6.7, 9.3], [3.86, 4.46, 10.51], [1.94, 5.59, 11.69], [3.87, 6.71, 13.54], [3.87, 4.47, 14.11], [3.87, 6.71, 15.99], [3.87, 4.47, 16.56], [1.94, 5.59, 18.41], [1.97, 3.29, 19.52], [3.73, 4.19, 20.79], [1.98, 5.39, 22.59], [1.81, 3.15, 23.33], [6.44, 2.24, 49.09], [-0.02, 4.47, 48.38], [5.15, 4.47, 47.38], [-0.01, 4.47, 45.58], [5.15, 4.48, 44.64], [6.44, 2.24, 43.74], [5.15, 4.47, 41.91], [6.44, 2.24, 40.99], [-0.01, 4.47, 40.07], [6.44, 2.24, 38.23], [-0.01, 4.47, 37.32], [5.15, 4.47, 36.4], [-0.01, 4.47, 34.56], [5.15, 4.47, 33.65], [6.44, 2.24, 32.73], [5.15, 4.47, 30.89], [6.46, 2.22, 29.98], [-0.01, 4.47, 29.04], [-1.2, 2.12, 27.17], [-0.01, 4.47, 26.42], [5.3, 4.09, 25.3], [2.56, 4.47, 49.09], [7.73, 0.0, 48.38], [5.15, 0.0, 47.38], [7.73, 0.0, 45.58], [5.15, 0.0, 44.64], [2.57, 4.47, 43.74], [5.15, 0.0, 41.91], [2.57, 4.47, 40.99], [7.73, 0.0, 40.07], [2.57, 4.47, 38.23], [7.73, 0.0, 37.32], [5.15, 0.0, 36.4], [7.73, 0.0, 34.56], [5.15, 0.0, 33.65], [2.57, 4.47, 32.73], [5.15, 0.0, 30.89], [2.58, 4.5, 29.98], [7.73, 0.0, 29.08], [2.63, 4.63, 27.16], [7.74, 0.0, 25.66], [4.75, 0.07, 25.31], [2.56, 0.0, 49.09], [3.86, 2.24, 48.38], [1.28, 2.24, 47.38], [3.86, 2.24, 45.58], [1.28, 2.24, 44.64], [2.57, 0.0, 43.74], [1.28, 2.24, 41.91], [2.57, 0.0, 40.99], [3.86, 2.24, 40.07], [2.57, 0.0, 38.23], [3.86, 2.24, 37.32], [1.28, 2.24, 36.4], [3.86, 2.24, 34.56], [1.28, 2.24, 33.65], [2.57, 0.0, 32.73], [1.28, 2.24, 30.89], [2.55, 0.0, 29.98], [3.86, 2.24, 29.08], [-1.46, 6.68, 27.17], [3.87, 2.24, 26.48], [1.55, 2.55, 25.31]], "relaxed_positions_A": [[1.92, 1.1, 6.91], [-0.02, 2.22, 7.48], [1.94, 3.35, 9.3], [1.92, 1.11, 10.51], [0.0, 2.24, 11.69], [1.94, 3.35, 13.54], [1.94, 1.12, 14.11], [1.94, 3.35, 15.99], [1.94, 1.12, 16.56], [0.0, 2.24, 18.41], [3.87, 6.71, 19.72], [2.16, 1.16, 20.76], [-0.18, 2.28, 22.62], [0.0, 0.0, 22.22], [-0.02, 4.46, 6.91], [-1.95, 5.57, 7.48], [0.01, 6.7, 9.3], [-0.01, 4.46, 10.51], [-1.94, 5.59, 11.69], [0.0, 6.71, 13.54], [0.0, 4.47, 14.11], [0.0, 6.71, 15.99], [0.0, 4.47, 16.56], [-1.94, 5.59, 18.41], [5.75, 3.36, 19.56], [-0.0, 4.47, 21.06], [-1.81, 5.72, 22.62], [5.67, 3.55, 23.3], [5.79, 1.1, 6.91], [3.86, 2.22, 7.48], [-1.93, 3.35, 9.3], [5.79, 1.11, 10.51], [3.87, 2.24, 11.69], [5.81, 3.35, 13.54], [5.81, 1.12, 14.11], [5.81, 3.35, 15.99], [5.81, 1.12, 16.56], [3.87, 2.24, 18.41], [3.9, 0.05, 19.56], [5.66, 1.3, 20.75], [3.87, 2.24, 22.59], [0.23, 6.73, 23.3], [3.86, 4.46, 6.91], [1.92, 5.57, 7.48], [-3.87, 6.7, 9.3], [3.86, 4.46, 10.51], [1.94, 5.59, 11.69], [3.87, 6.71, 13.54], [3.87, 4.47, 14.11], [3.87, 6.71, 15.99], [3.87, 4.47, 16.56], [1.94, 5.59, 18.41], [1.96, 3.31, 19.56], [3.79, 4.26, 20.75], [1.99, 5.42, 22.62], [1.83, 3.14, 23.3], [6.44, 2.24, 49.09], [-0.01, 4.47, 48.38], [5.16, 4.47, 47.38], [-0.01, 4.47, 45.58], [5.16, 4.47, 44.64], [6.45, 2.24, 43.74], [5.16, 4.47, 41.9], [6.45, 2.24, 40.98], [-0.01, 4.47, 40.06], [6.45, 2.24, 38.23], [-0.01, 4.47, 37.31], [5.16, 4.47, 36.39], [-0.01, 4.47, 34.56], [5.16, 4.47, 33.64], [6.45, 2.24, 32.72], [5.16, 4.47, 30.89], [6.46, 2.22, 29.95], [-0.01, 4.47, 29.01], [-1.19, 2.11, 27.14], [-0.0, 4.47, 26.34], [5.28, 4.11, 25.31], [2.57, 4.47, 49.09], [7.73, -0.0, 48.38], [5.16, 0.0, 47.38], [7.74, 0.0, 45.58], [5.16, 0.0, 44.64], [2.58, 4.47, 43.74], [5.16, 0.0, 41.9], [2.58, 4.47, 40.98], [7.74, 0.0, 40.06], [2.58, 4.47, 38.23], [7.74, 0.0, 37.31], [5.16, 0.0, 36.39], [7.74, 0.0, 34.56], [5.16, 0.0, 33.64], [2.58, 4.47, 32.72], [5.16, 0.0, 30.89], [2.58, 4.49, 29.95], [7.74, 0.0, 29.14], [2.63, 4.63, 27.14], [7.74, 0.0, 25.55], [4.79, 0.08, 25.31], [2.57, -0.0, 49.09], [3.86, 2.23, 48.38], [1.28, 2.24, 47.38], [3.87, 2.24, 45.58], [1.28, 2.24, 44.64], [2.58, 0.0, 43.74], [1.28, 2.24, 41.9], [2.58, 0.0, 40.98], [3.87, 2.24, 40.06], [2.58, 0.0, 38.23], [3.87, 2.24, 37.31], [1.28, 2.24, 36.39], [3.87, 2.24, 34.56], [1.28, 2.24, 33.64], [2.58, 0.0, 32.72], [1.28, 2.24, 30.89], [2.56, -0.0, 29.95], [3.87, 2.24, 29.06], [-1.46, 6.68, 27.14], [3.87, 2.24, 26.44], [1.54, 2.52, 25.31]], "largest_force_eV_per_A": 0.039}, "run_times": ["structure search with the learned potential PET-MAD and D3 (119 atoms): 187 s on 16 vCPUs (AMD EPYC).", "r²SCAN+rVV10 potentials and edges of a bulk crystal in our DFT code, 2 runs (3 to 7 atoms): 4 to 6 s each on 16 vCPUs (AMD EPYC).", "HSE06 band edges of a bulk crystal in our DFT code, 2 runs (3 to 7 atoms): 7 to 9 s each on 16 vCPUs (AMD EPYC).", "r²SCAN+rVV10 relaxation of a slab in our DFT code, 3 runs (56 to 119 atoms): 97 to 976 s each on 16 vCPUs (AMD EPYC, Intel Xeon).", "r²SCAN+rVV10 single point of a slab in our DFT code, 3 runs (56 to 119 atoms): 52 to 362 s each on 16 vCPUs (Intel Xeon)."]}